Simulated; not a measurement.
{"formula": "LiLuF4", "space_group": "I4_1/a", "property": "cell", "units": {"volume": "Å³ per atom", "a": "Å", "c": "Å"}, "notes": ["A calculated cell leaves out zero-point and thermal expansion, unless its method names them.", "A method without structure_from relaxed the crystal itself. Its time sums all of its runs on this crystal, with any search of magnetic orders. A method with structure_from starts from that ground state, whose runs its time leaves out, and so does one with relaxed_again_from, which then relaxes the crystal by its own method. Runs on elements and free atoms, which many crystals share, are mostly left out too. Machines differ, so like runs' times can differ severalfold. K-points are counted before symmetry."], "calculated": {"the local density approximation": [{"method": "LDA", "program": "our DFT code", "values": {"volume": 10.85, "a": 5.021, "c": 10.329}, "vCPU_hours": 0.096, "longest_run": "Our DFT code, LDA single point (12 atoms, 288 k-points): 18 s on 4 vCPUs (Intel Xeon)"}], "GGAs": [{"method": "AM05", "program": "VASP 6.6.1", "values": {"volume": 11.69, "a": 5.158, "c": 10.542}}, {"method": "BLYP", "program": "our DFT code", "values": {"volume": 12.18, "a": 5.219, "c": 10.737}, "vCPU_hours": 0.1, "longest_run": "Our DFT code, BLYP single point with band energies (12 atoms, 75 k-points, bands at 81 k-points): 25 s on 4 vCPUs (Intel Xeon)"}, {"method": "PBE", "program": "our DFT code", "values": {"volume": 11.95, "a": 5.189, "c": 10.652}, "vCPU_hours": 0.069, "longest_run": "Our DFT code, PBE single point (12 atoms, 75 k-points, spin-polarised): 12 s on 4 vCPUs (Intel Xeon)"}, {"method": "PBEsol", "program": "our DFT code", "values": {"volume": 11.45, "a": 5.12, "c": 10.479}, "vCPU_hours": 0.11, "longest_run": "Our DFT code, PBEsol single point with band energies (12 atoms, 75 k-points, bands at 81 k-points): 22 s on 4 vCPUs (Intel Xeon)"}, {"method": "revPBE", "program": "our DFT code", "values": {"volume": 12.43, "a": 5.261, "c": 10.772}, "vCPU_hours": 0.078, "longest_run": "Our DFT code, revPBE single point (12 atoms, 75 k-points, spin-polarised): 11 s on 4 vCPUs (Intel Xeon)"}, {"method": "RPBE", "program": "our DFT code", "values": {"volume": 12.54, "a": 5.275, "c": 10.819}, "vCPU_hours": 0.13, "longest_run": "Our DFT code, RPBE single point with band energies (12 atoms, 75 k-points, bands at 81 k-points): 29 s on 4 vCPUs (Intel Xeon)"}, {"method": "PBEsol, at 300 K with vibrations, on the crystal relaxed again in that", "program": "Our DFT code; the learned potential PET-MAD; the learned potential PET-OMat", "relaxed_again_from": "r²SCAN", "calculation": "quasi-harmonic phonons", "notes": ["Learned potentials only chose its wavevectors and screened its stability."], "values": {"volume": 11.66}, "details": {"volume": "and 11.44 without them"}, "vCPU_hours": 1.2, "longest_run": "Our DFT code, PBEsol single point (24 atoms, 48 k-points): 65 s on 4 vCPUs (Intel Xeon)"}], "GGAs with dispersion forces": [{"method": "BEEF-vdW", "program": "VASP 6.6.1", "values": {"volume": 12.21, "a": 5.216, "c": 10.773}}, {"method": "optB86b-vdW", "program": "VASP 6.6.1", "values": {"volume": 11.64, "a": 5.141, "c": 10.574}}, {"method": "optB88-vdW", "program": "VASP 6.6.1", "values": {"volume": 11.67, "a": 5.14, "c": 10.6}}, {"method": "PBE+D3", "program": "our DFT code", "values": {"volume": 11.68, "a": 5.143, "c": 10.599}, "vCPU_hours": 0.12, "longest_run": "Our DFT code, PBE+D3 single point with band energies (12 atoms, 75 k-points, bands at 81 k-points): 28 s on 4 vCPUs (Intel Xeon)"}, {"method": "rev-vdW-DF2", "program": "VASP 6.6.1", "values": {"volume": 11.68, "a": 5.147, "c": 10.584}}, {"method": "revPBE+D3", "program": "our DFT code", "values": {"volume": 11.87, "a": 5.171, "c": 10.653}, "vCPU_hours": 0.096, "longest_run": "Our DFT code, revPBE+D3 single point with band energies (12 atoms, 75 k-points, bands at 81 k-points): 25 s on 4 vCPUs (Intel Xeon)"}, {"method": "rVV10", "program": "VASP 6.6.1", "values": {"volume": 11.8, "a": 5.155, "c": 10.658}}, {"method": "vdW-DF-cx", "program": "VASP 6.6.1", "values": {"volume": 11.66, "a": 5.152, "c": 10.542}}, {"method": "vdW-DF2", "program": "VASP 6.6.1", "values": {"volume": 12.22, "a": 5.212, "c": 10.798}}, {"method": "vdW-DF3-opt2", "program": "VASP 6.6.1", "values": {"volume": 11.58, "a": 5.13, "c": 10.562}}], "meta-GGAs": [{"method": "LAK", "program": "VASP 6.6.1", "values": {"volume": 11.57, "a": 5.126, "c": 10.569}}, {"method": "MS2", "program": "VASP 6.6.1", "values": {"volume": 11.48, "a": 5.12, "c": 10.51}}, {"method": "r²SCAN", "program": "our DFT code", "values": {"volume": 11.43, "a": 5.11, "c": 10.509}, "vCPU_hours": 0.13, "longest_run": "Our DFT code, r²SCAN single point with band energies (12 atoms, 75 k-points, bands at 81 k-points): 33 s on 4 vCPUs (Intel Xeon)"}, {"method": "r²SCAN", "program": "VASP 6.6.1", "values": {"volume": 11.52, "a": 5.121, "c": 10.541}}, {"method": "r²SCAN+D3", "program": "our DFT code", "values": {"volume": 11.32, "a": 5.089, "c": 10.488}, "vCPU_hours": 0.1, "longest_run": "Our DFT code, r²SCAN+D3 relaxation (12 atoms, 75 k-points, 6 steps): 21 s on 4 vCPUs (Intel Xeon)"}, {"method": "r²SCAN+D4", "program": "our DFT code", "values": {"volume": 11.37, "a": 5.098, "c": 10.497}, "vCPU_hours": 0.074, "longest_run": "Our DFT code, r²SCAN+D4 single point (12 atoms, 75 k-points, spin-polarised): 14 s on 4 vCPUs (Intel Xeon)"}, {"method": "r²SCAN+rVV10", "program": "our DFT code", "values": {"volume": 11.29, "a": 5.084, "c": 10.479}, "vCPU_hours": 0.11, "longest_run": "Our DFT code, r²SCAN+rVV10 single point (12 atoms, 288 k-points): 25 s on 4 vCPUs (Intel Xeon)"}, {"method": "SCAN", "program": "VASP 6.6.1", "values": {"volume": 11.37, "a": 5.104, "c": 10.476}}, {"method": "r²SCAN, at 300 K with vibrations", "program": "Our DFT code; the learned potential PET-MAD; the learned potential PET-OMat", "structure_from": "r²SCAN", "calculation": "quasi-harmonic phonons", "notes": ["Learned potentials only chose its wavevectors and screened its stability."], "values": {"volume": 11.64}, "details": {"volume": "and 11.43 without them"}, "vCPU_hours": 1.7, "longest_run": "Our DFT code, r²SCAN single point (24 atoms, 48 k-points): 35 s on 16 vCPUs (Intel Xeon)"}], "hybrid functionals": [{"method": "B3LYP", "program": "our DFT code", "values": {"volume": 11.82, "a": 5.164, "c": 10.641}, "vCPU_hours": 0.31, "longest_run": "Our DFT code, B3LYP relaxation (12 atoms, 3×3×3 k-mesh, 6 steps): 25 s on 16 vCPUs (Intel Xeon)"}, {"method": "HSE06", "program": "our DFT code", "values": {"volume": 11.64, "a": 5.139, "c": 10.572}, "vCPU_hours": 0.56, "longest_run": "Our DFT code, HSE06 relaxation (12 atoms, 3×3×3 k-mesh, 6 steps): 65 s on 16 vCPUs (Intel Xeon)"}, {"method": "HSE06+D3", "program": "our DFT code", "values": {"volume": 11.33, "a": 5.086, "c": 10.515}, "vCPU_hours": 0.37, "longest_run": "Our DFT code, HSE06 single point with band energies (12 atoms, 4×4×4 k-mesh, bands at 1 k-point): 28 s on 16 vCPUs (Intel Xeon)"}, {"method": "HSEsol", "program": "our DFT code", "values": {"volume": 11.28, "a": 5.09, "c": 10.448}, "vCPU_hours": 0.49, "longest_run": "Our DFT code, HSEsol relaxation (12 atoms, 3×3×3 k-mesh, 4 steps): 66 s on 16 vCPUs (Intel Xeon)"}, {"method": "PBE0", "program": "our DFT code", "values": {"volume": 11.62, "a": 5.133, "c": 10.58}, "vCPU_hours": 0.41, "longest_run": "Our DFT code, PBE0 relaxation (12 atoms, 3×3×3 k-mesh, 6 steps): 32 s on 16 vCPUs (Intel Xeon)"}, {"method": "r²SCAN0", "program": "our DFT code", "values": {"volume": 11.31, "a": 5.087, "c": 10.487}, "vCPU_hours": 0.38, "longest_run": "Our DFT code, r²SCAN single point with band energies (12 atoms, 75 k-points, bands at 81 k-points): 36 s on 4 vCPUs (Intel Xeon)"}, {"method": "r²SCANh", "program": "our DFT code", "values": {"volume": 11.38, "a": 5.1, "c": 10.501}, "vCPU_hours": 0.35, "longest_run": "Our DFT code, r²SCAN single point with band energies (12 atoms, 75 k-points, bands at 81 k-points): 37 s on 4 vCPUs (Intel Xeon)"}]}, "without_a_value": [{"methods": ["revTPSS in VASP"], "why": "Our set-up doesn't run it."}, {"methods": ["OFR2 in VASP"], "why": "Our set-up doesn't run it."}, {"methods": ["AFQMC on the volume, on r²SCAN in our DFT code"], "why": "It ran, and gave no value of this that we count. Its report says: Volume by AFQMC: no value, since in so soft a crystal the energies' error would move it by over 4%."}], "notes_on_the_results": {"notes": ["The starting structure is a guess, made by putting other elements into another crystal's structure, and relaxing or resizing it with learned potentials, with 12 atoms in the primitive cell."]}}